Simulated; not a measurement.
{"property": "energy of slip along a plane", "host": "TiAl", "host_structure": "L1₀", "slip": "slip by 1/2[1 -1 0] on (1 1 1)", "condition": "−3% of normal strain", "series": ["The slip by 1/2[1 -1 0] on (1 1 1) in L1₀ TiAl, by normal strain"], "definition": "It's the generalised stacking-fault energy: the excess over the perfect crystal, for each unit of area, as the crystal above a plane slips on that below. Its highest value is the unstable fault energy, and isn't a dislocation's Peierls barrier. On the straight path the atoms and the cell relax only along the normal. Its second half mirrors its first. On the free path they also relax sideways, at right angles to the vector. No atom relaxes along the vector, and the plane keeps its smallest cell, so a lower route may exist. The strain lies along the normal, with the plane's lattice held. Every functional's energy is at r²SCAN's constant normal stress, and counts the work done against that, which is most of the strain's effect, so their agreement on it says little.", "method": "r²SCAN, with plane waves and PAW, in a leaning periodic cell of 20 atoms with no vacuum, and one slip plane in its 22 Å. The learned potential PET-MAD mapped 121 shifts, up to 1.0 Å to either side of the straight path, in the unstrained neutral crystal. Its lowest route gave the free path's starts. The plane waves faded out smoothly about a cutoff of 360 eV, with Gaussian smearing of 0.2 eV, and energies are taken to zero width. It was relaxed on 12×7×1 k-points, and its energy is on 20×11×2 (generalised). The DFT code's search for lower electronic states ran on each final structure, and included magnetic ones. PBEsol, RPBE and LDA repeated the highest points as single points on r²SCAN's structures, at 330, 330 and 330 eV. The structures were scaled by 0.994 for PBEsol, 1.012 for RPBE and 0.984 for LDA, which brings the pure host to that functional's own volume. There is no spin–orbit coupling, and no vibration or temperature. Neighbours are listed out to 3.43 Å, or to 1.22 times the nearest one's distance if that is more.", "known_errors": "The energy of slip hasn't been checked against measurements. Cells half as long again moved six curves' tops by 0.3% on average. A search on a wider grid, with about four times the points, found no lower unbroken path for any of 20 curves drawn at random. The effect of strain or of carriers hasn't been checked against measurements.", "geometry_r2SCAN": {"vector_in_the_printed_cells_ang": [-2.812, 0.0, 0.0], "its_length_ang": 2.812, "gap_between_the_atomic_planes_ang": 2.243}, "straight_path": {"highest_energy_mJ_per_m2": {"r2SCAN": 1203, "PBEsol": 1131, "RPBE": 1058, "LDA": 1163}, "agreement": "The methods agree on the sign. They span 145, or 13% of their mean size.", "its_share_of_the_vector": 0.5, "steepest_slope_r2SCAN_GPa": 14.21, "curve_r2SCAN": {"share_of_the_vector": [0.1, 0.2, 0.3, 0.4, 0.5], "energy_mJ_per_m2": [135, 473, 857, 1116, 1203], "restoring_stress_GPa": [9.13, 13.84, 11.98, 6.17, 0.0], "expansion_along_the_normal_ang": [0.02, 0.08, 0.16, 0.22, 0.24], "shortest_distance_across_the_plane_ang": ["Ti–Al 2.68", "Ti–Al 2.63", "Ti–Al 2.63", "Ti–Al 2.65", "Ti–Al 2.65"]}, "at_the_highest_point_r2SCAN": {"on_the_coarser_mesh_mJ_per_m2": 1190, "nearest_inequivalent_atoms": [{"element": "Ti", "height_ang": -3.47, "neighbours_ang": "1 Ti at 2.749, 2 Al at 2.765, 1 Ti at 2.767, 2 Al at 2.783, 2 Ti at 2.812, 4 Al at 2.843", "bader_charge_e": 0.74}, {"element": "Al", "height_ang": -3.45, "neighbours_ang": "1 Al at 2.721, 1 Al at 2.765, 2 Ti at 2.785, 2 Ti at 2.793, 2 Al at 2.812, 4 Ti at 2.843", "bader_charge_e": -0.69}, {"element": "Al", "height_ang": -1.25, "neighbours_ang": "1 Ti at 2.654, 1 Al at 2.721, 2 Ti at 2.765, 2 Al at 2.812, 4 Ti at 2.843, 2 Al at 3.322", "bader_charge_e": -0.81}, {"element": "Ti", "height_ang": -1.21, "neighbours_ang": "1 Al at 2.654, 1 Ti at 2.767, 2 Al at 2.785, 2 Ti at 2.812, 4 Al at 2.843, 2 Ti at 3.259", "bader_charge_e": 0.77}, {"element": "Al", "height_ang": 1.29, "neighbours_ang": "1 Ti at 2.654, 1 Al at 2.721, 2 Ti at 2.765, 2 Al at 2.812, 4 Ti at 2.843, 2 Al at 3.322", "bader_charge_e": -0.81}, {"element": "Al", "height_ang": 3.49, "neighbours_ang": "1 Al at 2.721, 1 Al at 2.765, 2 Ti at 2.785, 2 Ti at 2.793, 2 Al at 2.812, 4 Ti at 2.843", "bader_charge_e": -0.69}], "cell_ang": [[2.812, 0.0, 0.0], [0.0, 4.941, 0.0], [-1.406, -1.185, 22.664]], "atoms_ang": ["Ti 0.000 3.340 1.004", "Al 1.406 0.870 1.004", "Ti 0.000 1.739 3.246", "Al 1.406 4.210 3.247", "Ti 0.000 0.139 5.489", "Al 1.406 2.609 5.485", "Ti 0.000 3.479 7.724", "Al 1.406 1.008 7.740", "Ti 0.000 1.878 9.981", "Al 1.406 4.349 9.940", "Ti 1.406 0.277 12.448", "Al 0.000 2.748 12.489", "Ti 1.406 3.618 14.705", "Al 0.000 1.147 14.689", "Ti 1.406 2.017 16.940", "Al 0.000 -0.454 16.944", "Ti 1.406 0.416 19.183", "Al 0.000 2.886 19.182", "Ti 1.406 3.756 21.425", "Al 0.000 1.286 21.425"]}}, "free_path": {"highest_energy_mJ_per_m2": {"r2SCAN": 612, "PBEsol": 540, "RPBE": 523, "LDA": 552}, "agreement": "The methods agree on the sign. They span 89, or 16% of their mean size.", "its_share_of_the_vector": 0.3, "curve_r2SCAN": {"share_of_the_vector": [0.1, 0.2, 0.3, 0.4, 0.5, 0.6, 0.7, 0.8, 0.9], "energy_mJ_per_m2": [123, 403, 612, 494, 369, 494, 612, 403, 123], "restoring_stress_GPa": [8.32, 10.13, 1.92, -7.09, 0.0, 7.09, -1.92, -10.13, -8.32], "expansion_along_the_normal_ang": [0.01, 0.04, 0.02, -0.02, -0.04, -0.02, 0.02, 0.04, 0.01], "move_to_the_side_ang": [-0.23, -0.4, -0.74, -1.07, -1.15, -1.07, -0.74, -0.4, -0.23], "shortest_distance_across_the_plane_ang": ["Al–Ti 2.70", "Al–Ti 2.69", "Al–Al 2.67", "Ti–Ti 2.61", "Ti–Ti 2.71", "Ti–Ti 2.61", "Al–Al 2.67", "Al–Ti 2.69", "Al–Ti 2.70"]}, "at_the_highest_point_r2SCAN": {"on_the_coarser_mesh_mJ_per_m2": 601, "nearest_inequivalent_atoms": [{"element": "Al", "height_ang": -3.41, "neighbours_ang": "2 Al at 2.731, 2 Ti at 2.774, 2 Ti at 2.784, 2 Al at 2.812, 2 Ti at 2.837, 2 Ti at 2.849", "bader_charge_e": -0.7}, {"element": "Al", "height_ang": -1.16, "neighbours_ang": "1 Al at 2.674, 1 Al at 2.732, 1 Ti at 2.763, 2 Ti at 2.792, 2 Ti at 2.801, 2 Al at 2.812, 2 Ti at 2.885, 1 Al at 3.212", "bader_charge_e": -0.76}, {"element": "Al", "height_ang": 1.12, "neighbours_ang": "1 Al at 2.674, 1 Al at 2.732, 1 Ti at 2.763, 2 Ti at 2.792, 2 Ti at 2.801, 2 Al at 2.812, 2 Ti at 2.884, 1 Al at 3.212", "bader_charge_e": -0.76}, {"element": "Ti", "height_ang": 1.16, "neighbours_ang": "1 Ti at 2.689, 1 Ti at 2.718, 1 Al at 2.763, 2 Al at 2.774, 2 Al at 2.801, 2 Ti at 2.812, 2 Al at 2.884, 1 Ti at 3.224", "bader_charge_e": 0.7}, {"element": "Ti", "height_ang": 3.35, "neighbours_ang": "1 Ti at 2.718, 1 Ti at 2.744, 2 Al at 2.792, 2 Al at 2.805, 2 Ti at 2.812, 2 Al at 2.837, 2 Al at 2.849", "bader_charge_e": 0.74}, {"element": "Al", "height_ang": 3.38, "neighbours_ang": "2 Al at 2.731, 2 Ti at 2.774, 2 Ti at 2.785, 2 Al at 2.812, 2 Ti at 2.837, 2 Ti at 2.849", "bader_charge_e": -0.7}], "cell_ang": [[2.812, 0.0, 0.0], [0.0, 4.941, 0.0], [-0.844, -0.446, 22.454]], "atoms_ang": ["Ti 0.000 3.175 1.112", "Al 1.406 0.703 1.108", "Ti 0.000 1.584 3.348", "Al 1.406 4.059 3.353", "Ti 0.000 0.004 5.592", "Al 1.406 2.480 5.592", "Ti 0.000 3.380 7.846", "Al 1.406 0.903 7.821", "Ti 0.000 1.782 10.044", "Al 1.406 4.301 10.075", "Ti 1.969 0.765 12.387", "Al 0.562 3.187 12.356", "Ti 1.969 4.108 14.585", "Al 0.562 1.644 14.610", "Ti 1.969 2.543 16.839", "Al 0.562 0.067 16.839", "Ti 1.969 0.963 19.083", "Al 0.562 3.429 19.078", "Ti 1.969 4.313 21.319", "Al 0.562 1.844 21.323"]}}, "perfect_crystal_r2SCAN": {"space_group": "P4/mmm (123)", "unstrained_cell_to_which_the_indices_refer": {"a_ang": 3.977, "b_ang": 3.977, "c_ang": 4.062, "alpha": 90.0, "beta": 90.0, "gamma": 90.0}, "bulk_modulus_at_fixed_shape_and_sites_GPa": 121, "stress_xx_yy_zz_GPa_tension_positive": [-2.4, -1.0, -8.7], "atoms": [{"element": "Ti", "neighbours_ang": "2 Ti at 2.756, 4 Al at 2.786, 2 Ti at 2.812, 4 Al at 2.843", "bader_charge_e": 0.75}, {"element": "Al", "neighbours_ang": "2 Al at 2.756, 4 Ti at 2.786, 2 Al at 2.812, 4 Ti at 2.843", "bader_charge_e": -0.75}]}, "notes_on_the_results": {"doubts": ["For 15 of the structures r²SCAN's search found a state with moments on most atoms of an element, of up to 0.8 μB, and up to 2.6 meV an atom lower. The host isn't a magnet, so that was taken as the functional's error, and the state without spin is given."]}, "run_times": ["r²SCAN relaxation of the perfect crystal, in the DFT code (2 atoms): 26 s on 8 vCPUs (AMD EPYC).", "a search of paths of slip on the learned potential PET-MAD (12 atoms): 27 s on 16 vCPUs (AMD EPYC).", "r²SCAN single points of the perfect crystal, in the DFT code (20 atoms): 808 s on 8 vCPUs (AMD EPYC).", "r²SCAN relaxations and single points along a slip, in the DFT code, 3 runs (20 atoms): 877 to 7,837 s each on 16 vCPUs (AMD EPYC, AMD EPYC 9755).", "PBEsol search for the perfect crystal's volume, in the DFT code (2 atoms): 9 s on 8 vCPUs (AMD EPYC).", "PBEsol single points on r²SCAN's structures, in the DFT code (20 atoms): 172 s on 16 vCPUs (Intel Xeon).", "RPBE search for the perfect crystal's volume, in the DFT code (2 atoms): 12 s on 8 vCPUs (AMD EPYC).", "RPBE single points on r²SCAN's structures, in the DFT code (20 atoms): 239 s on 16 vCPUs (AMD EPYC 9755).", "LDA search for the perfect crystal's volume, in the DFT code (2 atoms): 6 s on 8 vCPUs (AMD EPYC).", "LDA single points on r²SCAN's structures, in the DFT code (20 atoms): 205 s on 16 vCPUs (Intel Xeon)."]}